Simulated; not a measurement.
{"material": "Fm-3m LiI(100) on Fm-3m ZrO₂(111)", "family": "junctions of semiconductors and insulators", "design": {"substrate": "ZrO2 Fm-3m", "film": "LiI", "fit": 1}, "method": "One abrupt interface between two stoichiometric slabs in vacuum, at 0 K, with the film strained to the substrate. Indices are on the axes of each space group's standard setting. Each crystal was relaxed beforehand in r²SCAN+rVV10 in VASP. The learned potential PET-MAD ranked its faces and endings, and with D3 chose the arrangement, and but for magnetic metals and some other magnets set the film's thinning and inner displacements and each slab's far face, which DFT holds as they are. r²SCAN+rVV10 in our DFT code (PAW, 480 eV, dipole correction) relaxed up to 6 Å on each side of the interface, and the same atoms of each slab alone, for up to three pairs of endings. The values are those of the pair with the highest work of separation less the cost of its two cuts, which is the potential's less what the bare slabs gain in DFT. Band edges are those of the unstrained bulk crystals in HSE06, plus any spin–orbit shift from r²SCAN in VASP, lined up by the atoms' potentials in each slab's middle, and followed to the interface along any field there.", "check_against_measurements": {"summary": "The valence offsets were compared with published measurements on 103 pairs, whatever face was measured, and the conduction offsets on 40, many of them derived from measured gaps. They were 0.91 and 0.93 eV off (root mean square). Half of the valence offsets were within 0.38 eV, but 19 missed by over 1 eV, and the worst by 3.9 eV. Sorted afterwards, those with a face that is said to be made neutral by a partly filled plane, or with a warning of a field, did no better than predicting no change, and those with a gap of over 6 eV were about 1.2 eV off. The work and the dipole are unchecked. About a fifth of the library was added after this comparison: most of its magnets, ordered alloys and semimetals, every crystal of over 24 atoms, and those with Pr, Nd or a noble gas.", "properties": {"valence offset": {"bar": "missed, with a mean error in a change of 0.92 eV, against a bar of 0.35 and 1.76 for predicting no change", "least_change_taken_as_resolved": "0.95 eV"}, "conduction offset": {"bar": "missed, with a mean error in a change of 0.70 eV, against a bar of 0.35 and 1.42 for predicting no change", "least_change_taken_as_resolved": "0.95 eV"}}}, "known_limit": "Our DFT code often warns that a k-mesh, which is shifted off Γ, lacks the crystal's symmetry. For 107 bulk crystals with that warning, the HSE06 gaps were within 0.1 eV of VASP's. Its effect on the slabs is untested.", "warnings": ["Nothing tests how far the two crystals would react in time, or whether this interface could be grown. Other faces, endings or oxygen contents can give very different values."], "substrate": {"formula": "ZrO2", "space_group": "Fm-3m", "lattice_lengths_A": [5.081, 5.081, 5.081], "face": "(111)", "cells_in_the_ending": 1, "outer_planes_before_relaxing": "O, Zr at 0.7 Å, O at 1.5 Å, O at 2.9 Å", "on_the_relaxed_bare_face": "each element's outermost atom lies at a depth of 0.0 Å for O and 0.8 Å for Zr", "hse06_gap_eV": 5.0, "r2scan_rvv10_gap_without_spin_orbit_coupling_eV": 3.89, "spin_orbit_coupling_included": true, "bare_ionisation_energy_eV": 7.88, "bare_electron_affinity_eV": 2.88}, "film": {"formula": "LiI", "space_group": "Fm-3m", "lattice_lengths_A": [5.97, 5.97, 5.97], "face": "(100)", "cells_in_the_ending": 1, "outer_planes_before_relaxing": "LiI, LiI at 3.0 Å", "on_the_relaxed_bare_face": "each element's outermost atom lies at a depth of 0.0 Å for I and 0.3 Å for Li", "note": "The lattice lengths are the unstrained crystal's, and the bare levels the strained film's.", "hse06_gap_eV": 4.96, "r2scan_rvv10_gap_without_spin_orbit_coupling_eV": 4.96, "spin_orbit_coupling_included": true, "bare_ionisation_energy_eV": 6.16, "bare_electron_affinity_eV": 1.2}, "fit": "3 cells of LiI(100) on 5 of ZrO₂(111), with [001] along [1-21], in 55.9 Å² and 147 atoms; the film is strained by +4.2% and +0.3% in the plane and −1.2% along its normal", "values": {"valence_offset_eV": 2.43, "conduction_offset_eV": 2.4, "work_of_separation_J_per_m2": 0.34, "shortest_distance_across_A": 2.0, "interface_dipole_eV": 0.71, "alignment": "staggered (type II), with the lower conduction edge in ZrO₂ and the higher valence edge in LiI"}, "standard_errors": {}, "definitions": {"valence_offset_eV": "The film's valence edge less the substrate's.", "conduction_offset_eV": "The film's conduction edge less the substrate's.", "work_of_separation_J_per_m2": "The energy to part the interface into two relaxed slabs, with the film still strained.", "shortest_distance_across_A": "The shortest distance between an atom of the substrate and one of the film.", "interface_dipole_eV": "How far joining raises the film's levels against the substrate's, from where a common vacuum level puts them."}, "search": ["the learned potential PET-MAD, with D3's dispersion, relaxed 32 placings, and has a work of separation of 0.43 J/m² for this one", "ZrO₂ ends, before relaxing and in one cell of its face, in O, Zr at 0.7 Å, O at 1.5 Å, O at 2.9 Å", "LiI ends, before relaxing and in one cell of its face, in LiI, LiI at 3.0 Å"], "other_endings": [], "bonding": "shortest distance across 2.00 Å (Li–O, the film's atom first); contacts within 1.17 times their covalent radii and 0.7 Å of both atoms' shortest: Li–O 5.4 per nm² at 2.00–2.03 Å, I–Zr 5.4 per nm² at 3.09–3.64 Å", "structure": {"cell_A": [[0.0, 6.223, 0.0], [-8.982, -3.111, 0.0], [0.0, 0.0, 53.76]], "symbols": "O Zr O O Zr O O Zr O O Zr O O Zr O O Zr O O Zr O O Zr O O Zr O O Zr O O Zr O O Zr O O Zr O O Zr O O Zr O O Zr O O Zr O O Zr O O Zr O O Zr O O Zr O O Zr O O Zr O O Zr O O Zr O O Zr O O Zr O O Zr O O Zr O O Zr O O Zr O O Zr O O Zr O O Zr O O Zr O Li I Li I Li I Li I Li I Li I Li I Li I Li I Li I Li I Li I Li I Li I Li I Li I Li I Li I Li I Li I Li I", "substrate_atoms": 105, "positions_from_the_learned_potential_A": [[-7.18, 2.07, 7.17], [-7.19, -0.01, 7.96], [-5.39, 1.04, 8.7], [-7.18, -0.0, 10.11], [-5.39, 1.03, 10.85], [-7.18, 2.07, 11.58], [-5.39, 1.04, 13.05], [-7.19, 2.07, 13.79], [-7.19, 0.0, 14.52], [-7.19, 2.07, 15.99], [-7.19, 0.0, 16.72], [-5.39, 1.04, 17.45], [-7.19, 0.0, 18.92], [-5.39, 1.04, 19.65], [-7.19, 2.07, 20.39], [-5.38, 1.1, 21.88], [-7.19, 2.08, 22.59], [-7.18, -0.02, 23.26], [-7.19, 1.88, 24.97], [-7.17, -0.08, 25.59], [-4.98, 1.17, 26.5], [-3.59, 2.07, 7.17], [-3.59, -0.01, 7.96], [-1.79, 1.04, 8.7], [-3.59, -0.0, 10.11], [-1.8, 1.03, 10.85], [-3.59, 2.07, 11.58], [-1.8, 1.04, 13.05], [-3.59, 2.07, 13.79], [-3.59, 0.0, 14.52], [-3.59, 2.07, 15.99], [-3.59, 0.0, 16.72], [-1.8, 1.04, 17.45], [-3.59, 0.0, 18.92], [-1.8, 1.04, 19.65], [-3.59, 2.07, 20.39], [-1.8, 0.99, 21.89], [-3.58, 2.05, 22.55], [-3.66, -0.04, 23.31], [-3.65, 2.11, 24.62], [-3.55, 0.04, 25.4], [-1.83, 1.08, 26.05], [-5.39, -1.04, 7.17], [-5.39, 3.1, 7.96], [-3.59, 4.15, 8.7], [-5.39, 3.11, 10.11], [-3.6, 4.15, 10.85], [-5.39, -1.04, 11.58], [-3.59, 4.15, 13.05], [-5.39, -1.04, 13.79], [-5.39, 3.11, 14.52], [-5.39, -1.04, 15.99], [-5.39, 3.11, 16.72], [-3.59, 4.15, 17.45], [-5.39, 3.11, 18.92], [-3.59, 4.15, 19.65], [-5.39, -1.04, 20.39], [-3.59, 4.11, 21.89], [-5.44, -1.04, 22.58], [-5.53, 3.2, 23.44], [-5.49, -0.93, 24.87], [-5.34, 3.08, 25.57], [-3.56, 4.2, 26.06], [-8.98, -1.04, 7.17], [-0.0, 6.21, 7.96], [-7.18, -2.08, 8.7], [-8.98, 3.11, 10.11], [-7.19, -2.08, 10.85], [-8.98, -1.04, 11.58], [-7.19, -2.07, 13.05], [0.0, 2.07, 13.79], [-0.0, 0.0, 14.52], [0.0, 2.07, 15.99], [-0.0, 0.0, 16.72], [-7.19, -2.07, 17.45], [-0.0, 0.0, 18.92], [-7.19, -2.07, 19.65], [0.0, 2.07, 20.39], [-7.18, -2.09, 21.81], [-8.93, -1.04, 22.59], [-8.84, -3.01, 23.45], [-8.87, -0.89, 24.89], [-0.05, 6.2, 25.58], [-7.18, -2.21, 26.45], [-1.79, 5.19, 7.17], [-1.8, 3.1, 7.96], [-8.98, 1.04, 8.7], [-1.8, 3.11, 10.11], [-0.0, 4.15, 10.85], [-1.8, 5.18, 11.58], [-0.0, 4.15, 13.05], [-1.8, 5.19, 13.79], [-1.8, 3.11, 14.52], [-1.8, 5.19, 15.99], [-1.8, 3.11, 16.72], [-0.0, 4.15, 17.45], [-1.8, 3.11, 18.92], [0.0, 4.15, 19.65], [-1.8, 5.19, 20.39], [-0.01, 4.21, 21.89], [-1.81, 5.16, 22.54], [-1.73, 3.06, 23.31], [-1.74, 5.21, 24.61], [-1.83, 3.16, 25.4], [-0.46, 4.33, 26.52], [-7.21, -2.44, 46.35], [-7.21, 0.66, 46.59], [-7.2, 0.68, 43.69], [-7.21, -2.45, 43.57], [-7.21, -2.45, 40.69], [-7.21, 0.66, 40.69], [-7.21, 0.66, 37.74], [-7.21, -2.45, 37.74], [-7.21, -2.45, 34.79], [-7.21, 0.66, 34.79], [-7.21, 0.77, 31.93], [-7.22, -2.48, 31.91], [-7.19, -2.28, 28.43], [-7.21, 0.58, 28.79], [-4.21, 0.67, 46.35], [-4.21, 3.77, 46.59], [-4.2, 3.79, 43.69], [-4.21, 0.66, 43.57], [-4.22, 0.66, 40.69], [-4.22, 3.77, 40.69], [-4.22, 3.77, 37.74], [-4.22, 0.66, 37.74], [-4.22, 0.66, 34.79], [-4.22, 3.77, 34.79], [-4.26, 3.7, 31.82], [-4.24, 0.67, 31.87], [-4.51, 1.15, 28.42], [-4.33, 3.83, 29.01], [-1.22, 3.78, 46.35], [-1.22, 0.66, 46.59], [-1.21, 0.68, 43.69], [-1.22, 3.77, 43.57], [-1.22, 3.77, 40.69], [-1.22, 0.66, 40.69], [-1.22, 0.66, 37.74], [-1.22, 3.77, 37.74], [-1.22, 3.77, 34.79], [-1.22, 0.66, 34.79], [-1.2, 0.73, 31.81], [-1.2, 3.77, 31.87], [-0.93, 4.28, 28.44], [-1.11, 0.73, 29.02]], "relaxed_positions_A": [[-7.18, 2.07, 7.17], [-7.19, -0.01, 7.96], [-5.39, 1.04, 8.7], [-7.18, -0.0, 10.11], [-5.39, 1.03, 10.85], [-7.18, 2.07, 11.58], [-5.39, 1.04, 13.05], [-7.19, 2.07, 13.79], [-7.19, 0.0, 14.52], [-7.19, 2.07, 15.99], [-7.19, 0.0, 16.72], [-5.39, 1.04, 17.45], [-7.19, 0.0, 18.92], [-5.39, 1.04, 19.65], [-7.19, 2.07, 20.39], [-5.36, 1.13, 21.88], [-7.19, 2.07, 22.62], [-7.18, -0.01, 23.13], [-7.19, 1.83, 24.96], [-7.17, -0.06, 25.76], [-4.97, 1.19, 26.53], [-3.59, 2.07, 7.17], [-3.59, -0.01, 7.96], [-1.79, 1.04, 8.7], [-3.59, -0.0, 10.11], [-1.8, 1.03, 10.85], [-3.59, 2.07, 11.58], [-1.8, 1.04, 13.05], [-3.59, 2.07, 13.79], [-3.59, 0.0, 14.52], [-3.59, 2.07, 15.99], [-3.59, 0.0, 16.72], [-1.8, 1.04, 17.45], [-3.59, 0.0, 18.92], [-1.8, 1.04, 19.65], [-3.59, 2.07, 20.39], [-1.8, 0.98, 21.89], [-3.57, 2.04, 22.56], [-3.66, -0.07, 23.32], [-3.66, 2.09, 24.62], [-3.56, 0.05, 25.4], [-1.81, 1.09, 26.02], [-5.39, -1.04, 7.17], [-5.39, 3.1, 7.96], [-3.59, 4.15, 8.7], [-5.39, 3.11, 10.11], [-3.6, 4.15, 10.85], [-5.39, -1.04, 11.58], [-3.59, 4.15, 13.05], [-5.39, -1.04, 13.79], [-5.39, 3.11, 14.52], [-5.39, -1.04, 15.99], [-5.39, 3.11, 16.72], [-3.59, 4.15, 17.45], [-5.39, 3.11, 18.92], [-3.59, 4.15, 19.65], [-5.39, -1.04, 20.39], [-3.59, 4.1, 21.89], [-5.46, -1.04, 22.61], [-5.54, 3.23, 23.48], [-5.54, -0.86, 24.89], [-5.34, 3.08, 25.6], [-3.58, 4.2, 26.03], [-8.98, -1.04, 7.17], [-0.0, 6.21, 7.96], [-7.18, -2.08, 8.7], [-8.98, 3.11, 10.11], [-7.19, -2.08, 10.85], [-8.98, -1.04, 11.58], [-7.19, -2.07, 13.05], [0.0, 2.07, 13.79], [0.0, 0.0, 14.52], [0.0, 2.07, 15.99], [0.0, 0.0, 16.72], [-7.19, -2.07, 17.45], [0.0, 0.0, 18.92], [-7.19, -2.07, 19.65], [0.0, 2.07, 20.39], [-7.18, -2.13, 21.79], [-8.91, -1.04, 22.62], [-8.82, -2.99, 23.49], [-8.82, -0.83, 24.91], [-0.05, 6.19, 25.61], [-7.19, -2.26, 26.47], [-1.79, 5.19, 7.17], [-1.8, 3.1, 7.96], [-8.98, 1.04, 8.7], [-1.8, 3.11, 10.11], [-0.0, 4.15, 10.85], [-1.8, 5.18, 11.58], [0.0, 4.15, 13.05], [-1.8, 5.19, 13.79], [-1.8, 3.11, 14.52], [-1.8, 5.19, 15.99], [-1.8, 3.11, 16.72], [0.0, 4.15, 17.45], [-1.8, 3.11, 18.92], [0.0, 4.15, 19.65], [-1.8, 5.19, 20.39], [-0.03, 4.24, 21.88], [-1.82, 5.15, 22.55], [-1.73, 3.04, 23.32], [-1.73, 5.2, 24.61], [-1.82, 3.17, 25.4], [-0.45, 4.33, 26.55], [-7.21, -2.43, 46.36], [-7.2, 0.67, 46.61], [-7.19, 0.68, 43.71], [-7.2, -2.45, 43.59], [-7.21, -2.45, 40.7], [-7.21, 0.67, 40.7], [-7.21, 0.67, 37.75], [-7.21, -2.45, 37.75], [-7.21, -2.45, 34.8], [-7.21, 0.67, 34.8], [-7.21, 0.74, 32.01], [-7.21, -2.48, 31.88], [-7.19, -2.33, 28.5], [-7.2, 0.55, 28.79], [-4.21, 0.68, 46.36], [-4.21, 3.78, 46.61], [-4.2, 3.79, 43.71], [-4.21, 0.67, 43.59], [-4.21, 0.67, 40.7], [-4.21, 3.78, 40.7], [-4.21, 3.78, 37.75], [-4.21, 0.67, 37.75], [-4.21, 0.67, 34.8], [-4.21, 3.78, 34.8], [-4.24, 3.7, 31.9], [-4.24, 0.68, 31.81], [-4.49, 1.15, 28.48], [-4.34, 3.85, 29.0], [-1.22, 3.79, 46.36], [-1.22, 0.67, 46.61], [-1.21, 0.68, 43.71], [-1.22, 3.78, 43.59], [-1.22, 3.78, 40.7], [-1.22, 0.67, 40.7], [-1.22, 0.67, 37.75], [-1.22, 3.78, 37.75], [-1.22, 3.78, 34.8], [-1.22, 0.67, 34.8], [-1.19, 0.71, 31.9], [-1.19, 3.79, 31.81], [-0.93, 4.28, 28.49], [-1.09, 0.75, 29.0]], "largest_force_eV_per_A": 0.073}, "run_times": ["structure search with the learned potential PET-MAD and D3 (147 atoms): 252 s on 16 vCPUs (Intel Xeon).", "r²SCAN+rVV10 potentials and edges of a bulk crystal in our DFT code, 2 runs (2 to 3 atoms): 3 to 4 s each on 16 vCPUs (AMD EPYC).", "HSE06 band edges of a bulk crystal in our DFT code, 2 runs (2 to 3 atoms): 6 to 7 s each on 16 vCPUs (AMD EPYC, Intel Xeon).", "r²SCAN+rVV10 relaxation of a slab in our DFT code, 3 runs (42 to 147 atoms): 37 to 988 s each on 16 vCPUs (AMD EPYC, Intel Xeon).", "r²SCAN+rVV10 single point of a slab in our DFT code, 3 runs (42 to 147 atoms): 49 to 178 s each on 16 vCPUs (AMD EPYC, Intel Xeon)."]}